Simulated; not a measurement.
{"series": "Paramagnetic La on a cation's site, where that cation's formal charge and the defect's charge add to +6, with S = 3/2", "what_changes": "the host or the site, and with them perhaps the atom that holds the spin", "about": "These values are gathered from the members' own records, and the series may have further members that aren't given here. A pair of members is compared in the methods that have both. The methods disagree on it if two put it in opposite orders, each by more than any stated margin, and it's otherwise too close to tell if one is within that margin. Signs are counted likewise. A percentage is null where the mean size is within the margin. Agreement between methods doesn't show that they're right.", "quantities": [{"quantity": "the isotropic hyperfine coupling of ¹³⁹La, in MHz", "methods_and_checks": ["These are calculated by DFT in VASP, in HSE06, a dielectric-dependent PBE0, r²SCAN and PBEsol, all at HSE06's static structure, with no spin–orbit coupling. Even in the hybrids, a small isotropic part can be off by tens of per cent or more for that reason, as each record's tests on radicals show. Each cell has one k-point. For the same spin density a coupling goes as 1/S. Against measured couplings, HSE06's median error in size was 7% for nuclei other than transition-metal guests' own, which passed our check, and 39% for those, which missed it: d³ and d⁵ ions were too small, and the d⁷ and d⁸ ions of Co, Ni and Cu too large."], "members": [{"member": "La_Hf(+2) in Hf₀.₅Zr₀.₅O₂ in hafnia's polar orthorhombic form, with Hf and Zr in alternate (001) planes", "note": "another state is close; a small coupling of Zr is rough; perhaps not the lowest state", "HSE06": 46.9, "DD-PBE0": 44.9, "r²SCAN": 52.6}, {"member": "La_Hf(+2) in monoclinic HfO₂", "note": "perhaps not the lowest state", "HSE06": 68.0, "DD-PBE0": 67.6, "r²SCAN": 79.7}, {"member": "La_Hf(+2) in polar orthorhombic HfO₂", "note": "another state is close; its own record has a further note; perhaps not the lowest state", "HSE06": 46.4, "DD-PBE0": 44.5, "r²SCAN": 51.9}, {"member": "La_Zr(+2) in Hf₀.₅Zr₀.₅O₂ in hafnia's polar orthorhombic form, with Hf and Zr in alternate (001) planes", "note": "another state is close; a small coupling of Zr is rough; perhaps not the lowest state. ", "HSE06": 46.0, "DD-PBE0": 43.8, "r²SCAN": 51.3}, {"member": "La_Zr(+2) in monoclinic ZrO₂", "note": "a small coupling of Zr is rough; perhaps not the lowest state", "HSE06": 64.3, "DD-PBE0": 63.6, "r²SCAN": 75.2}]}, {"quantity": "the net spin in the space that is nearer to the guest than to any other atom, in electrons", "methods_and_checks": ["These are calculated by DFT in VASP, in HSE06, a dielectric-dependent PBE0, r²SCAN and PBEsol, all at HSE06's static structure, with no spin–orbit coupling. Even in the hybrids, a small isotropic part can be off by tens of per cent or more for that reason, as each record's tests on radicals show. Each cell has one k-point. For the same spin density a coupling goes as 1/S. Against measured couplings, HSE06's median error in size was 7% for nuclei other than transition-metal guests' own, which passed our check, and 39% for those, which missed it: d³ and d⁵ ions were too small, and the d⁷ and d⁸ ions of Co, Ni and Cu too large."], "members": [{"member": "La_Hf(+2) in Hf₀.₅Zr₀.₅O₂ in hafnia's polar orthorhombic form, with Hf and Zr in alternate (001) planes", "note": "another state is close; a small coupling of Zr is rough; perhaps not the lowest state", "HSE06": 0.041, "DD-PBE0": 0.043, "r²SCAN": 0.045, "PBEsol": 0.051}, {"member": "La_Hf(+2) in monoclinic HfO₂", "note": "perhaps not the lowest state", "HSE06": 0.039, "DD-PBE0": 0.04, "r²SCAN": 0.043, "PBEsol": 0.049}, {"member": "La_Hf(+2) in polar orthorhombic HfO₂", "note": "another state is close; its own record has a further note; perhaps not the lowest state", "HSE06": 0.043, "DD-PBE0": 0.044, "r²SCAN": 0.046, "PBEsol": 0.052}, {"member": "La_Zr(+2) in Hf₀.₅Zr₀.₅O₂ in hafnia's polar orthorhombic form, with Hf and Zr in alternate (001) planes", "note": "another state is close; a small coupling of Zr is rough; perhaps not the lowest state. ", "HSE06": 0.041, "DD-PBE0": 0.043, "r²SCAN": 0.045, "PBEsol": 0.05}, {"member": "La_Zr(+2) in monoclinic ZrO₂", "note": "a small coupling of Zr is rough; perhaps not the lowest state", "HSE06": 0.037, "DD-PBE0": 0.039, "r²SCAN": 0.041, "PBEsol": 0.047}], "agreement": {"margin": 0.02, "all methods": {"on_each_member's_sign": {"agree": 5, "disagree": 0}, "on_each_pair's_order": {"agree": 0, "disagree": 0, "too_close_to_tell": 10}}, "DD-PBE0 against HSE06": {"on_each_member's_sign": {"agree": 5, "disagree": 0}, "on_each_pair's_order": {"agree": 0, "disagree": 0, "too_close_to_tell": 10}, "mean_difference": 0.0016, "mean_absolute_difference_as_percent_of_the_mean_size": 4.0, "mean_absolute_difference_in_changes_between_members_as_percent_of_their_mean_size": null}, "r²SCAN against HSE06": {"on_each_member's_sign": {"agree": 5, "disagree": 0}, "on_each_pair's_order": {"agree": 0, "disagree": 0, "too_close_to_tell": 10}, "mean_difference": 0.0038, "mean_absolute_difference_as_percent_of_the_mean_size": 9.5, "mean_absolute_difference_in_changes_between_members_as_percent_of_their_mean_size": null}, "PBEsol against HSE06": {"on_each_member's_sign": {"agree": 5, "disagree": 0}, "on_each_pair's_order": {"agree": 0, "disagree": 0, "too_close_to_tell": 10}, "mean_difference": 0.0096, "mean_absolute_difference_as_percent_of_the_mean_size": 23.9, "mean_absolute_difference_in_changes_between_members_as_percent_of_their_mean_size": null}}}]}